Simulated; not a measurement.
{"series": "Selective deposition: AlMe₂(OiPr) [isopropoxodimethylaluminium] on a layer of each inhibitor on bare Ru(0001)", "what_changes": "the inhibitor", "about": "These values are gathered from the members' own records, and the series may have further members that aren't given here. A pair of members is compared in the methods that have both. The methods disagree on it if two put it in opposite orders, each by more than any stated margin, and it's otherwise too close to tell if one is within that margin. Signs are counted likewise. A percentage is null where the mean size is within the margin. Agreement between methods doesn't show that they're right.", "quantities": [{"quantity": "the whole precursor's adsorption energy on the full layer, in eV", "methods_and_checks": ["Plane-wave PAW DFT on slabs in the DFT code. Learned potentials proposed the structures, r²SCAN+rVV10 converged them, and any other method is a single point on those. Energies have no zero-point terms. Each member has the fastest of its searched reactions, by transition-state theory at 250 °C and 10 Pa, so the sort can change along the series. A product can fall back until its by-product leaves, or until a further step uses it up, which is assumed to take a second. An H atom that splits off an arriving molecule on a metal is assumed not to return. The layer is one packing in a small periodic cell, on an ideal slab, and a missing molecule repeats in every cell. A real layer has a range of gaps, and boundaries and dirt, and can spread aside to make room. A co-reactant can also change it, as by hydrolysing a silane's remaining ligands. So these numbers don't say whether a real film grows. No barrier in a layer has been checked against a measurement. Forty cases on layers were searched again, from another seed and with twice the effort. In r²SCAN+rVV10, 76 bound states moved by 0.06 eV on average (5% of the binding), and three were lower by 0.2 to 0.9 eV. 126 reactions' tops moved by 0.15 eV (13% of their mean distance from the gas's level): 12 were lower by 0.2 to 1.3 eV, and 14 higher by 0.2 to 1.0. So the fastest rate at 250 °C moved over a hundredfold on 17 of 75 faces. Both searches share their potentials and their rules for sites, and can miss the same path. These are calculated steps on ideal slabs, and no forecast of whether or where a film grows, even where the methods agree. A rule that we built on such steps called 22 of 50 published cases of selective deposition rightly (44%), where always saying “no selectivity” gets 25."], "members": [{"member": "AcOH [acetic acid]", "r²SCAN+rVV10": -1.09, "rev-vdW-DF2": -0.83, "optB88-vdW": -1.04}, {"member": "BuSH [butanethiol]", "r²SCAN+rVV10": -0.46, "rev-vdW-DF2": -0.38, "optB88-vdW": -0.58}, {"member": "Hacac [acetylacetone (enol)]", "r²SCAN+rVV10": -1.51, "rev-vdW-DF2": -1.22, "optB88-vdW": -1.45}, {"member": "SiMe₂(NMe₂)₂ [bis(dimethylamino)dimethylsilane]", "r²SCAN+rVV10": -1.27, "rev-vdW-DF2": -1.04, "optB88-vdW": -1.27}, {"member": "SiMe₃(NMe₂) [(dimethylamino)trimethylsilane]", "r²SCAN+rVV10": -1.11, "rev-vdW-DF2": -0.83, "optB88-vdW": -1.13}, {"member": "aniline", "r²SCAN+rVV10": -2.05, "rev-vdW-DF2": -1.65, "optB88-vdW": -1.85}], "agreement": {"margin": 0.1, "all methods": {"on_each_member's_sign": {"agree": 6, "disagree": 0}, "on_each_pair's_order": {"agree": 14, "disagree": 0, "too_close_to_tell": 1}}, "rev-vdW-DF2 against r²SCAN+rVV10": {"on_each_member's_sign": {"agree": 6, "disagree": 0}, "on_each_pair's_order": {"agree": 14, "disagree": 0, "too_close_to_tell": 1}, "mean_difference": 0.257, "mean_absolute_difference_as_percent_of_the_mean_size": 20.6, "mean_absolute_difference_in_changes_between_members_as_percent_of_their_mean_size": 19.2}, "optB88-vdW against r²SCAN+rVV10": {"on_each_member's_sign": {"agree": 6, "disagree": 0}, "on_each_pair's_order": {"agree": 14, "disagree": 0, "too_close_to_tell": 1}, "mean_difference": 0.0283, "mean_absolute_difference_as_percent_of_the_mean_size": 6.0, "mean_absolute_difference_in_changes_between_members_as_percent_of_their_mean_size": 20.2}}}, {"quantity": "the energy of the fastest reaction's top on the full layer, from the reactants, in eV", "methods_and_checks": ["Plane-wave PAW DFT on slabs in the DFT code. Learned potentials proposed the structures, r²SCAN+rVV10 converged them, and any other method is a single point on those. Energies have no zero-point terms. Each member has the fastest of its searched reactions, by transition-state theory at 250 °C and 10 Pa, so the sort can change along the series. A product can fall back until its by-product leaves, or until a further step uses it up, which is assumed to take a second. An H atom that splits off an arriving molecule on a metal is assumed not to return. The layer is one packing in a small periodic cell, on an ideal slab, and a missing molecule repeats in every cell. A real layer has a range of gaps, and boundaries and dirt, and can spread aside to make room. A co-reactant can also change it, as by hydrolysing a silane's remaining ligands. So these numbers don't say whether a real film grows. No barrier in a layer has been checked against a measurement. Forty cases on layers were searched again, from another seed and with twice the effort. In r²SCAN+rVV10, 76 bound states moved by 0.06 eV on average (5% of the binding), and three were lower by 0.2 to 0.9 eV. 126 reactions' tops moved by 0.15 eV (13% of their mean distance from the gas's level): 12 were lower by 0.2 to 1.3 eV, and 14 higher by 0.2 to 1.0. So the fastest rate at 250 °C moved over a hundredfold on 17 of 75 faces. Both searches share their potentials and their rules for sites, and can miss the same path. These are calculated steps on ideal slabs, and no forecast of whether or where a film grows, even where the methods agree. A rule that we built on such steps called 22 of 50 published cases of selective deposition rightly (44%), where always saying “no selectivity” gets 25."], "members": [{"member": "AcOH [acetic acid]", "note": "[C₂H₃O₂]* + AlMe₂(OiPr) → Me* + [C₂H₃O₂]AlMe(OiPr)*, where the inhibitor's group is in square brackets.", "r²SCAN+rVV10": 0.59, "rev-vdW-DF2": 1.01, "optB88-vdW": 0.8}, {"member": "BuSH [butanethiol]", "note": "[C₄H₉S]* + AlMe₂(OiPr) → Me* + [C₄H₉S]AlMe(OiPr), where the inhibitor's group is in square brackets. Its top is a constrained structure, and no saddle.", "r²SCAN+rVV10": 1.67, "rev-vdW-DF2": 2.06, "optB88-vdW": 1.8}, {"member": "Hacac [acetylacetone (enol)]", "note": "AlMe₂(OiPr) → its products* (H–O formed). It's taken to have no barrier, which DFT didn't test."}, {"member": "SiMe₂(NMe₂)₂ [bis(dimethylamino)dimethylsilane]", "note": "AlMe₂(OiPr) → AlMe(OiPr)* + Me*. Its top is a constrained structure, and no saddle. Somewhere on its path inhibitors have moved across the face, with no barrier calculated for that.", "r²SCAN+rVV10": -0.59, "rev-vdW-DF2": -0.28, "optB88-vdW": -0.48}, {"member": "SiMe₃(NMe₂) [(dimethylamino)trimethylsilane]", "note": "AlMe₂(OiPr) → AlMe(OiPr)* + Me*. Its top is a constrained structure, and no saddle. Somewhere on its path inhibitors have moved across the face, with no barrier calculated for that.", "r²SCAN+rVV10": 0.05, "rev-vdW-DF2": 0.31, "optB88-vdW": -0.07}, {"member": "aniline", "note": "AlMe₂(OiPr) → AlMe(OiPr)* + Me*.", "r²SCAN+rVV10": -1.46, "rev-vdW-DF2": -1.02, "optB88-vdW": -1.07}], "agreement": {"margin": 0.1, "all methods": {"on_each_member's_sign": {"agree": 4, "disagree": 0, "too_close_to_tell": 1}, "on_each_pair's_order": {"agree": 10, "disagree": 0}}, "rev-vdW-DF2 against r²SCAN+rVV10": {"on_each_member's_sign": {"agree": 4, "disagree": 0, "too_close_to_tell": 1}, "on_each_pair's_order": {"agree": 10, "disagree": 0}, "mean_difference": 0.364, "mean_absolute_difference_as_percent_of_the_mean_size": 41.7, "mean_absolute_difference_in_changes_between_members_as_percent_of_their_mean_size": 6.3}, "optB88-vdW against r²SCAN+rVV10": {"on_each_member's_sign": {"agree": 4, "disagree": 0, "too_close_to_tell": 1}, "on_each_pair's_order": {"agree": 10, "disagree": 0}, "mean_difference": 0.144, "mean_absolute_difference_as_percent_of_the_mean_size": 22.0, "mean_absolute_difference_in_changes_between_members_as_percent_of_their_mean_size": 15.1}}}, {"quantity": "the whole precursor's adsorption energy on the layer with one molecule missing, in eV", "methods_and_checks": ["Plane-wave PAW DFT on slabs in the DFT code. Learned potentials proposed the structures, r²SCAN+rVV10 converged them, and any other method is a single point on those. Energies have no zero-point terms. Each member has the fastest of its searched reactions, by transition-state theory at 250 °C and 10 Pa, so the sort can change along the series. A product can fall back until its by-product leaves, or until a further step uses it up, which is assumed to take a second. An H atom that splits off an arriving molecule on a metal is assumed not to return. The layer is one packing in a small periodic cell, on an ideal slab, and a missing molecule repeats in every cell. A real layer has a range of gaps, and boundaries and dirt, and can spread aside to make room. A co-reactant can also change it, as by hydrolysing a silane's remaining ligands. So these numbers don't say whether a real film grows. No barrier in a layer has been checked against a measurement. Forty cases on layers were searched again, from another seed and with twice the effort. In r²SCAN+rVV10, 76 bound states moved by 0.06 eV on average (5% of the binding), and three were lower by 0.2 to 0.9 eV. 126 reactions' tops moved by 0.15 eV (13% of their mean distance from the gas's level): 12 were lower by 0.2 to 1.3 eV, and 14 higher by 0.2 to 1.0. So the fastest rate at 250 °C moved over a hundredfold on 17 of 75 faces. Both searches share their potentials and their rules for sites, and can miss the same path. These are calculated steps on ideal slabs, and no forecast of whether or where a film grows, even where the methods agree. A rule that we built on such steps called 22 of 50 published cases of selective deposition rightly (44%), where always saying “no selectivity” gets 25."], "members": [{"member": "AcOH [acetic acid]", "r²SCAN+rVV10": -1.17, "rev-vdW-DF2": -0.73, "optB88-vdW": -0.94}, {"member": "BuSH [butanethiol]", "r²SCAN+rVV10": -0.57, "rev-vdW-DF2": -0.5, "optB88-vdW": -0.77}, {"member": "Hacac [acetylacetone (enol)]", "r²SCAN+rVV10": -1.74, "rev-vdW-DF2": -1.39, "optB88-vdW": -1.64}, {"member": "SiMe₂(NMe₂)₂ [bis(dimethylamino)dimethylsilane]", "r²SCAN+rVV10": -2.37, "rev-vdW-DF2": -1.94, "optB88-vdW": -2.04}, {"member": "SiMe₃(NMe₂) [(dimethylamino)trimethylsilane]", "rev-vdW-DF2": -1.84, "optB88-vdW": -2.06}, {"member": "aniline", "r²SCAN+rVV10": -2.49, "rev-vdW-DF2": -2.04, "optB88-vdW": -2.08}]}, {"quantity": "the energy of the fastest reaction's top on the layer with one molecule missing, from the reactants, in eV", "methods_and_checks": ["Plane-wave PAW DFT on slabs in the DFT code. Learned potentials proposed the structures, r²SCAN+rVV10 converged them, and any other method is a single point on those. Energies have no zero-point terms. Each member has the fastest of its searched reactions, by transition-state theory at 250 °C and 10 Pa, so the sort can change along the series. A product can fall back until its by-product leaves, or until a further step uses it up, which is assumed to take a second. An H atom that splits off an arriving molecule on a metal is assumed not to return. The layer is one packing in a small periodic cell, on an ideal slab, and a missing molecule repeats in every cell. A real layer has a range of gaps, and boundaries and dirt, and can spread aside to make room. A co-reactant can also change it, as by hydrolysing a silane's remaining ligands. So these numbers don't say whether a real film grows. No barrier in a layer has been checked against a measurement. Forty cases on layers were searched again, from another seed and with twice the effort. In r²SCAN+rVV10, 76 bound states moved by 0.06 eV on average (5% of the binding), and three were lower by 0.2 to 0.9 eV. 126 reactions' tops moved by 0.15 eV (13% of their mean distance from the gas's level): 12 were lower by 0.2 to 1.3 eV, and 14 higher by 0.2 to 1.0. So the fastest rate at 250 °C moved over a hundredfold on 17 of 75 faces. Both searches share their potentials and their rules for sites, and can miss the same path. These are calculated steps on ideal slabs, and no forecast of whether or where a film grows, even where the methods agree. A rule that we built on such steps called 22 of 50 published cases of selective deposition rightly (44%), where always saying “no selectivity” gets 25."], "members": [{"member": "AcOH [acetic acid]", "note": "[C₂H₃O₂]* + AlMe₂(OiPr) → Me* + [C₂H₃O₂]AlMe(OiPr)*, where the inhibitor's group is in square brackets.", "r²SCAN+rVV10": -0.71, "rev-vdW-DF2": -0.29, "optB88-vdW": -0.53}, {"member": "BuSH [butanethiol]", "note": "AlMe₂(OiPr) → AlMe(OiPr)* + Me*. Its top is a constrained structure, and no saddle.", "r²SCAN+rVV10": -0.36, "rev-vdW-DF2": -0.18, "optB88-vdW": -0.52}, {"member": "Hacac [acetylacetone (enol)]", "note": "AlMe₂(OiPr) → AlMe(OiPr)* + Me*, where the product has changes beyond this equation (1 O–H bond formed with the surface's H). Somewhere on its path other bonds changed too, or an inhibitor was pushed up.", "r²SCAN+rVV10": -1.59, "rev-vdW-DF2": -1.22, "optB88-vdW": -1.43}, {"member": "SiMe₂(NMe₂)₂ [bis(dimethylamino)dimethylsilane]", "note": "AlMe₂(OiPr) → AlMe(OiPr)* + Me*. Its top is a constrained structure, and no saddle.", "r²SCAN+rVV10": -2.34, "rev-vdW-DF2": -1.92, "optB88-vdW": -1.9}, {"member": "SiMe₃(NMe₂) [(dimethylamino)trimethylsilane]", "note": "AlMe₂(OiPr) → AlMe(OiPr)* + Me*.", "r²SCAN+rVV10": -2.56, "rev-vdW-DF2": -2.15, "optB88-vdW": -2.21}, {"member": "aniline", "note": "AlMe₂(OiPr) → its products* (Al–C parted). It's taken to have no barrier, which DFT didn't test."}], "agreement": {"margin": 0.1, "all methods": {"on_each_member's_sign": {"agree": 5, "disagree": 0}, "on_each_pair's_order": {"agree": 9, "disagree": 0, "too_close_to_tell": 1}}, "rev-vdW-DF2 against r²SCAN+rVV10": {"on_each_member's_sign": {"agree": 5, "disagree": 0}, "on_each_pair's_order": {"agree": 10, "disagree": 0}, "mean_difference": 0.36, "mean_absolute_difference_as_percent_of_the_mean_size": 23.8, "mean_absolute_difference_in_changes_between_members_as_percent_of_their_mean_size": 8.8}, "optB88-vdW against r²SCAN+rVV10": {"on_each_member's_sign": {"agree": 5, "disagree": 0}, "on_each_pair's_order": {"agree": 9, "disagree": 0, "too_close_to_tell": 1}, "mean_difference": 0.194, "mean_absolute_difference_as_percent_of_the_mean_size": 17.1, "mean_absolute_difference_in_changes_between_members_as_percent_of_their_mean_size": 23.1}}}]}